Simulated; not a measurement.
{"formula": "TiP2O7", "space_group": "C2/c", "property": "Bader charges", "method": {"name": "r²SCAN, with Bader's analysis of the density", "program": "our DFT code", "known_error": "In our tests on over 100 crystals, our DFT code's and VASP's mean charges of an element differed by 0.01 e in the median, and by about 0.3 e at most, in perchlorates, where our DFT code's match a calculation with all the electrons."}, "notes": ["Sites are numbered by element in the order of the structure's list, and are given only where an element's atoms differ by 0.05 e or more.", "A Bader charge is not an oxidation state: in a salt it's usually smaller, and in an alloy it also counts how the atoms share the space.", "Our own script averages the atoms' charges, and gives any maximum of the density on a bond between two like atoms of a non-metal or metalloid to those atoms.", "The remaining notes are on the crystal's structure and ground state.", "In a wide-gap oxide of Ti, V, Nb, Ta, Mo or W, the gap in r²SCAN is typically 0 to 15% below the measured edge of absorption, by our tests."], "structure": {"cell": {"a": 6.644, "b": 7.738, "c": 9.056, "beta": 103.17}, "sites": [["Ti", "4a", 0, 0, 0], ["P", "8f", 0.1886, 0.3653, 0.2001], ["O", "4e", 0, 0.4592, 0.25], ["O", "8f", 0.1099, 0.1941, 0.1284], ["O", "8f", 0.1471, 0.1575, 0.6536], ["O", "8f", 0.2416, 0.0146, 0.9105]], "relaxed_in": "r²SCAN", "starting_structure": "a guess, made by putting other elements into another crystal's structure, and relaxing or resizing it with learned potentials"}, "values": {"mean_charges_e": {"Ti": 2.48, "P": 3.9, "O": -1.47}, "charges_of_unlike_sites_e": {"O1": -1.59, "O2": -1.46, "O3": -1.44, "O4": -1.45}, "mean_basin_volumes_Å3": {"Ti": 6.8, "P": 2.7, "O": 14.4}}, "ground_state": {"method": "r²SCAN", "program": "our DFT code", "energy_above_hull_meV_per_atom": 17, "magnetic_order": "none"}, "notes_on_the_results": {"notes": ["The remaining notes are on the crystal's structure and ground state.", "The crystal lies 17 meV per atom above another structure of this formula, one built by analogy with a form of TiAs₂O₇, in space group P2_1/c."]}, "run_times": {"this_property": ["Our DFT code, r²SCAN single point with Bader charges (20 atoms, 192 k-points): 22 s on 16 vCPUs (Intel Xeon)."]}}